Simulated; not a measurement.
{"film": "amorphous In–Ga–Zn oxide (In:Ga:Zn = 2:3:1)", "defect": "one added F", "series": "Added F atoms in amorphous In–Ga–Zn oxide (In:Ga:Zn = 2:3:1), from site to site", "method": "Plane-wave PAW DFT in our DFT code, at the one k-point (¼, ¼, ¼) and at the film's own fixed lattice. r²SCAN found the structures, with the middle of a smooth cutoff at 330 eV in the searches and then at 540 eV. HSE06, DD-PBE0 and HISS are single points at those structures, at 510 eV. DD-PBE0 has 1/ε∞ = 0.282 of exact exchange, by the film's calculated ε∞, and HISS is a double range-separated hybrid. An even number of electrons was relaxed without spin, and then tested for a lower magnetic state in r²SCAN, but not in the hybrids. \"HSE06, relaxed\" is no single point, but has each structure converged again in HSE06. At each charge DFT relaxed starting structures about the site. Where a first round of those gave a form of the wanted sort, with an even number of electrons, a learned potential proposed more. The lowest form of that sort was taken, which needn't be the lowest in the cell. Where hops were searched, it then settled, step by step, into any lower minimum that it reaches with its charge kept, either over less than 0.2 eV or, if that minimum is no hop away, by a way no higher than its lowest hop. The film wasn't annealed about it. Only the ion F⁻ was searched, between the film's atoms or in the place of an O that it pushes out. The first starts lay within about 3.5 Å of the chosen O, and were followed wherever they relaxed to. A hop moves the defect by over 1.5 Å, or changes which anions are bonded to each other. It keeps its charge all the way, and in r²SCAN has a barrier back of at least 0.15 eV. Ways on which the charge leaves for a band weren't aimed at, and don't count. A move of under 2.5 Å counts only if the ion both loses a metal and gains one. Changing places with an O was hardly searched. A hop may only cross the void that it's in, and leaving that can take several times as much, so the lowest doesn't show how mobile it is. A hop's barrier is r²SCAN's highest saddle over the start, with no zero-point energy or correction for images. Where it has several, those within 0.1 eV of that one were tested too, and some lower ones, as where its prefactor is large. Its rate adds the waiting time over any of them that lengthens the wait by a quarter or more in some method. An untested one may still be the slowest. A rate is along that one way, and counts no time in any minimum but the start. A hop's end may fall further. A single hop may be undone, so these aren't the activation energies of diffusion. Climbing-image nudged elastic bands (NEBs) ran towards the likeliest neighbouring minima. A saddle was sought at each hump, and any that converged was relaxed down both sides, until saddles, or NEBs with no hump, joined the two ends, or a few rounds had run. The lowest hops found are given, with each sort of end in turn. Rates are from harmonic transition-state theory with quantum modes and no thermal expansion, times Skodje and Truhlar's tunnelling factor for a parabolic barrier. A prefactor is one saddle's rate divided by exp(−barrier/kT), so it includes the zero-point energy, which the barrier leaves out. Every method's rate has r²SCAN's prefactor, in which any other mode within 15 cm⁻¹ of zero counts as 15. The modes are the whole cell's, at the lower cutoff. Structures and charges are r²SCAN's. A way that was still unjoined after a few rounds of NEBs was dropped, unless those put it under every joined hop, in which case more were run. In, Ga and Zn count as bonded to O, F or N within 2.65, 2.35 and 2.5 Å, and to Cl within 0.35 more. Two anions are bonded within 2.1 Å, or 2.3 with Cl. A metal's count of O leaves out an added O₂. Its bond to O is broken or made if it passes that length by 0.15 Å on both sides.", "film's_making": "The film is modelled by 8 cubic, periodic and stoichiometric cells of 174 atoms, with no surface and no hydrogen of their own. A learned potential cooled each from a melt, at 10 K/ps from 1,900 to 700 K, at no pressure. r²SCAN relaxed the cells to zero pressure, though a cube keeps a shear stress of about 1 GPa, and aged them: it put a vacancy (neutral, and +2) or a proton at each O, or a hydride beside each metal atom, relaxed, undid that and relaxed again, and kept any form that was over 0.04 eV lower with no O–O or metal–metal bond. A wider search can still find lower ones. A sputtered or ALD film isn't made so, and its structure may differ.", "known_errors": "At 14 sites of seven such defects in two compositions, r²SCAN's search was repeated with about twice the starts and paths. Two, of F and Cl in an O's place, found lower starts and hadn't ended. Of the others' 14 lowest barriers, eight stayed within 0.05 eV, and six fell, by 3 to 23%, so a lower hop is often missed. Converged again in cells four times as large, in r²SCAN at the lower cutoff, 13 barriers moved by 0.06 eV (root mean square; 4% of their mean), and one of them by about 20%. Another, which moves 26 atoms, didn't converge there. At the same structures, 94 r²SCAN barriers, none of them O₂'s, differed in VASP by 0.05 eV (root mean square; 4% of their mean), and the oxide ion's by 9%. Against the RPA at the same structures, 131 barriers of F, Cl, N₂ and the oxide ion differed by 8% in r²SCAN, 4% in HSE06, 5% in DD-PBE0 and 14% in HISS (root mean squares, over their mean of 1.3 eV). These defects' prefactors weren't tested, and nor was the harmonic approximation.", "lab_check": "We know of no measured barrier or rate that is surely this defect's, so these values are unchecked.", "cell": {"atoms": "In24 Ga36 Zn12 O102", "side_Å": 12.92, "film's_density_g/cm³": 5.81}, "site": "cell 8, site 137, an O that was chosen at random, apart from its cell's others", "charges": [{"charge": "−1", "start": {"it_is": "a fluoride ion", "its_anions": [{"atom": "F", "its_metals_(and_how_many_O_each_has)": "In at 2.08 Å (6 O), In at 2.14 Å (5 O), In at 2.63 Å (6 O)", "Bader_charge_e": -0.79}]}, "search": "21 relaxations at neighbouring places, 21 NEBs and 18 saddles, some of which may be the same", "hops": [{"hop": "F moves to another place", "its_move_Å": 4.59, "its_metals": {"kept": "none", "lost": "In3", "gained": "InGaZn"}, "saddles_on_the_way": 1, "film's_change": {"furthest_move": "F by 4.59 Å", "move_over_0.5_Å": "1 F, 5 O and 2 Zn", "bonds_broken": "1 In–O, 1 Ga–O and 5 Zn–O", "bonds_made": "2 In–O, 2 Ga–O and 2 Zn–O"}, "saddle": {"its_unstable_mode_moves_most": "F", "its_anions": [{"atom": "F", "its_metals_(and_how_many_O_each_has)": "Ga at 2.06 Å (4 O), Ga at 2.12 Å (4 O), In at 2.22 Å (4 O), Zn at 2.43 Å (4 O)", "Bader_charge_e": -0.82}], "atoms_within_3.5_Å_of_the_moving_F_xyz": "F 0.00 0.00 0.00; Ga -1.35 -1.27 -0.91; Ga 1.93 0.65 0.61; In -1.35 1.63 0.65; O 0.63 1.74 1.47; Zn 0.20 -1.53 1.88; O -2.22 0.44 -1.01; O 0.31 -2.00 -1.47; O -1.54 -1.90 0.82; O 2.35 0.02 -1.11; O 2.08 -0.87 1.61; Ga 1.27 -0.62 -2.48; O -2.39 0.56 2.12; O -0.46 -0.36 -3.27; Ga 1.38 -3.06 -0.42", "imaginary_wavenumber_cm⁻¹": 89}, "end": {"it_is": "a fluoride ion", "its_anions": [{"atom": "F", "its_metals_(and_how_many_O_each_has)": "Zn at 1.96 Å (3 O), Ga at 2.03 Å (4 O), In at 2.47 Å (6 O)", "Bader_charge_e": -0.81}]}, "end_over_the_start_eV": {"r²SCAN": 0.7, "HSE06": 0.66, "DD-PBE0": 0.66, "HISS": 0.64, "HSE06, relaxed": 0.66}, "barrier_eV": {"r²SCAN": 1.08, "HSE06": 1.1, "DD-PBE0": 1.12, "HISS": 1.23, "HSE06, relaxed": 1.1}, "barrier's_range_across_methods": {"eV": 0.15, "percent_of_their_mean": 13}, "zero-point_change_eV": -0.04, "rates": {"100 °C": {"prefactor_THz": 68.0, "log10_of_the_rate_per_second": {"r²SCAN": -0.8, "HSE06": -1.0, "DD-PBE0": -1.3, "HISS": -2.8, "HSE06, relaxed": -1.0}, "range_in_decades": 2.0}, "250 °C": {"prefactor_THz": 61.0, "log10_of_the_rate_per_second": {"r²SCAN": 3.3, "HSE06": 3.2, "DD-PBE0": 3.0, "HISS": 1.9, "HSE06, relaxed": 3.2}, "range_in_decades": 1.4}, "400 °C": {"prefactor_THz": 58.0, "log10_of_the_rate_per_second": {"r²SCAN": 5.6, "HSE06": 5.6, "DD-PBE0": 5.4, "HISS": 4.5, "HSE06, relaxed": 5.5}, "range_in_decades": 1.1}}}, {"hop": "F changes places with an O", "its_move_Å": 2.91, "its_metals": {"kept": "In", "lost": "In2", "gained": "In"}, "saddles_on_the_way": 1, "film's_change": {"furthest_move": "F by 2.91 Å", "move_over_0.5_Å": "1 F and 1 O", "bonds_broken": "1 Ga–O", "bonds_made": "2 In–O"}, "saddle": {"its_unstable_mode_moves_most": "F", "its_anions": [{"atom": "F", "its_metals_(and_how_many_O_each_has)": "In at 2.25 Å (5 O), In at 2.33 Å (5 O)", "Bader_charge_e": -0.82}], "atoms_within_3.5_Å_of_the_moving_F_xyz": "F 0.00 0.00 0.00; In -1.27 -1.85 -0.20; In 0.75 -0.20 2.19; O -0.20 -1.88 1.56; O -0.59 -1.17 -2.11; O 1.07 1.77 1.37; Ga -0.36 0.66 -2.46; Ga -0.16 2.70 0.10; O 0.52 2.12 -1.61; O -1.80 1.95 0.65; In 1.38 -1.86 -1.76; Ga -2.87 1.06 -0.60; O 2.86 -1.19 -0.40; O -3.10 -0.75 -0.04; O -2.04 1.51 -2.22; Zn 2.94 1.61 0.81", "imaginary_wavenumber_cm⁻¹": 94}, "end": {"it_is": "a fluoride ion", "its_anions": [{"atom": "F", "its_metals_(and_how_many_O_each_has)": "In at 2.08 Å (6 O), In at 2.23 Å (5 O)", "Bader_charge_e": -0.79}]}, "end_over_the_start_eV": {"r²SCAN": 0.22, "HSE06": 0.25, "DD-PBE0": 0.26, "HISS": 0.26, "HSE06, relaxed": 0.24}, "barrier_eV": {"r²SCAN": 1.51, "HSE06": 1.43, "DD-PBE0": 1.45, "HISS": 1.51, "HSE06, relaxed": 1.42}, "barrier's_range_across_methods": {"eV": 0.09, "percent_of_their_mean": 6}, "zero-point_change_eV": 0.0, "rates": {"100 °C": {"prefactor_THz": 31.0, "log10_of_the_rate_per_second": {"r²SCAN": -6.9, "HSE06": -5.8, "DD-PBE0": -6.1, "HISS": -6.9, "HSE06, relaxed": -5.7}, "range_in_decades": 1.2}, "250 °C": {"prefactor_THz": 34.0, "log10_of_the_rate_per_second": {"r²SCAN": -1.0, "HSE06": -0.2, "DD-PBE0": -0.4, "HISS": -1.0, "HSE06, relaxed": -0.2}, "range_in_decades": 0.9}, "400 °C": {"prefactor_THz": 35.0, "log10_of_the_rate_per_second": {"r²SCAN": 2.2, "HSE06": 2.8, "DD-PBE0": 2.7, "HISS": 2.2, "HSE06, relaxed": 2.9}, "range_in_decades": 0.7}}}], "barriers_of_the_other_hops_that_were_found,_in_r²SCAN_at_the_lower_cutoff_eV": [1.72, 2.3, 2.5, 2.57, 2.66]}], "note_on_the_runs": "A run of rough relaxations has up to four, with the time of all and the steps of the longest.", "run_times": ["rough r²SCAN relaxations of a search, in our DFT code, 6 runs (175 atoms): 577 to 2,231 s each on 4 vCPUs (AMD EPYC, AMD EPYC 9755, Intel Xeon).", "rough r²SCAN bands, with their saddles and descents, in our DFT code, 21 runs (175 atoms): 487 to 3,938 s each on 4 vCPUs (AMD EPYC, AMD EPYC 9755, Intel Xeon).", "r²SCAN saddle search and single point, in our DFT code, 2 runs (175 atoms): 315 to 383 s each on 8 vCPUs (AMD EPYC 9755).", "single points in HSE06, DD-PBE0, HISS, with the search for lower states, in our DFT code, 4 runs (175 atoms): 40 to 41 s each on one H100.", "HSE06 saddle search and single point, in our DFT code, 2 runs (175 atoms): 30 to 39 s each on one H100.", "r²SCAN relaxation and single point, in our DFT code, 2 runs (175 atoms): 270 to 442 s each on 8 vCPUs (Intel Xeon).", "HSE06 relaxation and single point, in our DFT code, 2 runs (175 atoms): 23 to 25 s each on one H100.", "the whole cell's rough r²SCAN force constants, by finite differences, in our DFT code, 3 runs (175 atoms): 210 to 252 s each on one H100."]}